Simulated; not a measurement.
{"series": "Ordered monolayers: R–OH → RO* + H*; bare tetragonal SrTiO₃(001), SrO-ended; 2.20 molecules per nm²", "what_changes": "the tail", "about": "These values are gathered from the members' own records, and the series may have further members that aren't given here. A pair of members is compared in the methods that have both. The methods disagree on it if two put it in opposite orders, each by more than any stated margin, and it's otherwise too close to tell if one is within that margin. Signs are counted likewise. A percentage is null where the mean size is within the margin. Agreement between methods doesn't show that they're right.", "quantities": [{"quantity": "the energy of the equation, per molecule, in eV", "methods_and_checks": ["Plane-wave PAW DFT in VASP 6.6.1, at 0 K with no vibrations. rev-vdW-DF2 relaxed the structures, and r²SCAN+rVV10, optB88-vdW and BEEF-vdW are single points on those. This slab is thin: with four more planes, one layer's change of work function grew by 0.29 eV (12%), and the energy moved by at most 0.05 eV (4%). These calculations missed our marks against measured monolayers, as their changes of work function are off by 69 to 87%, mostly too negative, and their energies are unchecked. A second, harder search of 55 random layers found a packing over 0.1 eV lower for 3 of them, by up to 0.3 eV (16%). It moved their changes of work function, which depend strongly on the packing, by about 0.14 eV (12%) on average, and by up to 1.6 eV."], "members": [{"member": "R = phenyl", "rev-vdW-DF2": -2.01, "r²SCAN+rVV10": -2.21, "optB88-vdW": -2.22, "BEEF-vdW": -1.86}, {"member": "R = 1H,1H,2H,2H-perfluorodecyl", "rev-vdW-DF2": -2.13, "r²SCAN+rVV10": -2.45, "optB88-vdW": -2.64, "BEEF-vdW": -2.03}], "agreement": {"margin": 0.1, "all methods": {"on_each_member's_sign": {"agree": 2, "disagree": 0}, "on_each_pair's_order": {"agree": 1, "disagree": 0}}, "r²SCAN+rVV10 against rev-vdW-DF2": {"on_each_member's_sign": {"agree": 2, "disagree": 0}, "on_each_pair's_order": {"agree": 1, "disagree": 0}, "mean_difference": -0.26, "mean_absolute_difference_as_percent_of_the_mean_size": 12.6, "mean_absolute_difference_in_changes_between_members_as_percent_of_their_mean_size": 100.0}, "optB88-vdW against rev-vdW-DF2": {"on_each_member's_sign": {"agree": 2, "disagree": 0}, "on_each_pair's_order": {"agree": 1, "disagree": 0}, "mean_difference": -0.36, "mean_absolute_difference_as_percent_of_the_mean_size": 17.4, "mean_absolute_difference_in_changes_between_members_as_percent_of_their_mean_size": 250.0}, "BEEF-vdW against rev-vdW-DF2": {"on_each_member's_sign": {"agree": 2, "disagree": 0}, "on_each_pair's_order": {"agree": 1, "disagree": 0}, "mean_difference": 0.125, "mean_absolute_difference_as_percent_of_the_mean_size": 6.0, "mean_absolute_difference_in_changes_between_members_as_percent_of_their_mean_size": 41.7}}}, {"quantity": "the change of work function, in eV", "methods_and_checks": ["Plane-wave PAW DFT in VASP 6.6.1, at 0 K with no vibrations. rev-vdW-DF2 relaxed the structures, and r²SCAN+rVV10, optB88-vdW and BEEF-vdW are single points on those. This slab is thin: with four more planes, one layer's change of work function grew by 0.29 eV (12%), and the energy moved by at most 0.05 eV (4%). These calculations missed our marks against measured monolayers, as their changes of work function are off by 69 to 87%, mostly too negative, and their energies are unchecked. A second, harder search of 55 random layers found a packing over 0.1 eV lower for 3 of them, by up to 0.3 eV (16%). It moved their changes of work function, which depend strongly on the packing, by about 0.14 eV (12%) on average, and by up to 1.6 eV."], "members": [{"member": "R = phenyl", "rev-vdW-DF2": 1.69, "r²SCAN+rVV10": 1.83, "optB88-vdW": 1.7, "BEEF-vdW": 1.76}, {"member": "R = 1H,1H,2H,2H-perfluorodecyl", "rev-vdW-DF2": 1.46, "r²SCAN+rVV10": 1.6, "optB88-vdW": 1.47, "BEEF-vdW": 1.52}], "agreement": {"margin": 0.3, "all methods": {"on_each_member's_sign": {"agree": 2, "disagree": 0}, "on_each_pair's_order": {"agree": 0, "disagree": 0, "too_close_to_tell": 1}}, "r²SCAN+rVV10 against rev-vdW-DF2": {"on_each_member's_sign": {"agree": 2, "disagree": 0}, "on_each_pair's_order": {"agree": 0, "disagree": 0, "too_close_to_tell": 1}, "mean_difference": 0.14, "mean_absolute_difference_as_percent_of_the_mean_size": 8.9, "mean_absolute_difference_in_changes_between_members_as_percent_of_their_mean_size": null}, "optB88-vdW against rev-vdW-DF2": {"on_each_member's_sign": {"agree": 2, "disagree": 0}, "on_each_pair's_order": {"agree": 0, "disagree": 0, "too_close_to_tell": 1}, "mean_difference": 0.01, "mean_absolute_difference_as_percent_of_the_mean_size": 0.6, "mean_absolute_difference_in_changes_between_members_as_percent_of_their_mean_size": null}, "BEEF-vdW against rev-vdW-DF2": {"on_each_member's_sign": {"agree": 2, "disagree": 0}, "on_each_pair's_order": {"agree": 0, "disagree": 0, "too_close_to_tell": 1}, "mean_difference": 0.065, "mean_absolute_difference_as_percent_of_the_mean_size": 4.1, "mean_absolute_difference_in_changes_between_members_as_percent_of_their_mean_size": null}}}]}